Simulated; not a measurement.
{"property": "cleavage", "host": "SiC", "host_structure": "6H", "plane": "(0 0 0 1)", "series": ["The cleavage of 6H-SiC", "The cleavage of 6H crystals on (0 0 0 1)"], "definition": "The work of separation is the energy to part the crystal at a cut, per unit area, and so is the sum of the two new faces' energies. The rigid one moves the two sides apart with no atom relaxed, and the traction is its slope with the opening. The cut is the one with the lowest relaxed work that was found in the plane's own cell, and the lowest work also counts any wider cell that was searched. Griffith's toughness is the stress intensity at which a sharp mode-I crack on this plane releases the lowest work, by anisotropic elasticity in plane strain. It is given as a range over the directions of the crack's front. It leaves out lattice trapping and plastic flow, so a ductile metal's real toughness is far higher. The z axis is the plane's normal, so a slab's upper face is (0 0 0 1).", "method": "r²SCAN in VASP 6.6.1 (a patched build), on 24 atoms that are 30.2 Å thick, in a cell of 3.08 × 3.08 Å at 60°, with about 12.5 Å of vacuum once they're apart. The learned potential PET-MAD ranked 9 cuts of the plane's own cell, and searched the lowest for other forms, in 186 relaxations from shakes and bursts of heat. It searched 1 doubled cell and the 2×2 one likewise, for reconstructions and stepped cuts, in 3600 more. r²SCAN then relaxed the starts that are listed, and every value and structure here is DFT's. No atom was added or removed, and a reconstruction of a longer period would be missed. Proposed forms in which a layer peels off were left out, since in a metastable crystal they begin another phase. So were clean faces on which the search's heat or hard shakes had put an atom on another element's site, or sunk one metal below another, which takes diffusion. The slab's middle, with 6 of its atoms, was held as in the crystal. The rest was relaxed on 64 k-points, and the energy is on 144 k-points, with Gaussian smearing of 0.1 eV and, where its faces differ, a dipole correction. A relaxation had that only if the slab has a gap and its two vacuum levels differ by over 1 eV. The closed cell has the same points in the plane, and its cut was opened by lengthening its third vector. All values are from plane waves to 600 eV and the PAW datasets Si and C_GW_new. Stresses were corrected for the basis's Pulay stress. Moments, parallel on each face, were tried on the atoms that lose bonds, in the rigid cut and in any low slab with a gap under 0.6 eV. A magnetic state is given if it's over 4 meV lower, so where moments are just setting in, a traction can be too high by a few per cent of the peak. PBEsol and r²SCAN+rVV10 repeated the key energies, and the traction at r²SCAN's peak, as single points on its structures, strained to their own lattices, but for r²SCAN+rVV10, which is on r²SCAN's. HSE06 repeated the relaxed work on the unstrained structures and 25 k-points, with r²SCAN's change to the finer mesh added. The other functionals had the starting moments of r²SCAN's magnetic states, and tried no others. Bader's charges are from critic2. Neighbours are listed out to 2.30 Å, or to 1.22 times the nearest one's distance if that is more, and gaps are those on the k-mesh. There is no spin–orbit coupling, zero-point motion or temperature.", "known_errors": "On the cases calculated so far, the main method missed its check against published measurements, most of them taken from abstracts or at second hand: Griffith's toughness was off by 31% (0.18 MPa√m) at the median of 37 measured planes of brittle crystals, and too low in 25, and the order was right in 92% of the pairs whose measurements differ by over 30%. The plane of lowest toughness was one that is seen to cleave most readily in 36 of 47 crystals. In a sample of planes, a finer k-mesh or a thicker slab moved the work by under 1%, but by 3% where a face reconstructs deeply. Single points in a second code, our DFT code, on the same structures gave most works within 2%, and all within about 4%. With dispersion a slab still attracts its images: twice the vacuum raised such functionals' works by up to 0.013 J/m², which is 3% of a layered crystal's. A harder search of the wider cells was then added wherever a wider form competes, except in metallic elements, but such a plane may have a still lower one. The traction is that of the cut of the lowest rigid work, and on the learned potential another cut's peak is over 10% lower in 4% of planes.", "doubts": ["The cut's two faces differ, and charge or a field can pass between them through so thin a slab. The work may then depend on its thickness."], "rigid_work_of_separation_J_per_m2": {"r2SCAN": 7.48, "PBEsol": 7.88, "r2SCAN+rVV10": 7.94}, "relaxed_work_of_separation_J_per_m2": {"r2SCAN": 6.97, "PBEsol": 7.38, "r2SCAN+rVV10": 7.42, "HSE06": 7.2}, "agreement_on_the_lowest_work": "The methods span 0.45 J/m², or 6% of their mean size.", "peak_traction_GPa": {"r2SCAN": 57.5, "PBEsol": 55.7, "r2SCAN+rVV10": 58.3}, "agreement_on_the_traction": "The methods span 2.6 GPa, or 5% of their mean size.", "opening_at_the_peak_r2SCAN_ang": 0.52, "Griffith_toughness_r2SCAN_MPa_sqrt_m": [1.87, 1.87], "stiffness_along_the_normal_r2SCAN_GPa": 578, "cut": {"bonds_broken_in_the_cell": "1 Si–C of 1.89 Å", "outermost_atoms": "1 Si on the upper face and 1 C on the lower", "gap_between_its_atomic_planes_ang": 1.89, "bonds_broken_per_nm2": 12.2, "rigid_work_per_broken_bond_r2SCAN_eV": 3.83}, "perfect_crystal_r2SCAN": {"space_group": "P6_3mc (186)", "conventional_cell_to_which_the_indices_refer": {"a_ang": 3.077, "c_ang": 15.102, "gamma": 120.0}, "gap_eV": 2.4, "atoms": [{"element": "C", "neighbours_ang": "4 Si at 1.886", "bader_charge_e": -2.76}, {"element": "Si", "neighbours_ang": "4 C at 1.885", "bader_charge_e": 2.76}]}, "rigid_opening_r2SCAN": {"columns": ["opening_ang", "energy_J_per_m2", "traction_GPa", "gap_eV", "largest_moment_muB"], "rows": ["0 | 0.0 | 0.0 | 2.4 | –", "0.15 | 0.294 | 35.2 | 2.14 | –", "0.3 | 0.961 | 51.4 | 1.77 | –", "0.45 | 1.783 | 57.0 | 1.43 | –", "0.52 | 2.184 | 57.5 | 1.3 | –", "0.6 | 2.642 | 57.0 | 1.17 | –", "0.8 | 3.744 | 52.8 | 0.91 | –", "1.05 | 4.971 | 45.2 | 0.68 | –", "1.4 | 6.24 | 24.4 | 0.41 | 0.29", "1.9 | 6.991 | 8.64 | 0.52 | 0.4", "2.6 | 7.334 | 2.53 | 0.53 | 0.44", "3.6 | 7.456 | 0.51 | 0.37 | 0.45", "apart | 7.485 | – | 0.18 | 0.45"]}, "starts_on_the_coarser_mesh_r2SCAN": [{"start": "the rigid cut", "cut": {"bonds_broken_in_the_cell": "1 Si–C of 1.89 Å", "outermost_atoms": "1 Si on the upper face and 1 C on the lower", "gap_between_its_atomic_planes_ang": 1.89}, "work_J_per_m2": 8.74}, {"start": "the rigid cut", "work_J_per_m2": 8.56}, {"start": "the rigid cut", "cut": {"bonds_broken_in_the_cell": "1 Si–C of 1.89 Å", "outermost_atoms": "1 Si on the upper face and 1 C on the lower", "gap_between_its_atomic_planes_ang": 1.89}, "work_J_per_m2": 8.51}, {"start": "the potential's lowest", "cut": {"bonds_broken_in_the_cell": "1 Si–C of 1.89 Å", "outermost_atoms": "1 Si on the upper face and 1 C on the lower", "gap_between_its_atomic_planes_ang": 1.89}, "work_J_per_m2": 8.55}, {"start": "a trial of moments", "cut": {"bonds_broken_in_the_cell": "1 Si–C of 1.89 Å", "outermost_atoms": "1 Si on the upper face and 1 C on the lower", "gap_between_its_atomic_planes_ang": 1.89}, "work_J_per_m2": 7.04}, {"start": "a trial of moments", "work_J_per_m2": 6.97, "ended": "as the one given"}, {"start": "a trial of moments", "cut": {"bonds_broken_in_the_cell": "1 Si–C of 1.89 Å", "outermost_atoms": "1 Si on the upper face and 1 C on the lower", "gap_between_its_atomic_planes_ang": 1.89}, "work_J_per_m2": 7.02}, {"start": "a trial of moments", "cut": {"bonds_broken_in_the_cell": "1 Si–C of 1.89 Å", "outermost_atoms": "1 Si on the upper face and 1 C on the lower", "gap_between_its_atomic_planes_ang": 1.89}, "work_J_per_m2": 6.97}, {"start": "a shake of the best", "work_J_per_m2": 7.89}, {"start": "the potential's lowest", "cells": 2, "work_J_per_m2": 6.98}, {"start": "the potential's lowest", "cells": 4, "work_J_per_m2": 7.23}, {"start": "the potential's lowest", "cells": 4, "cut": "another, which is stepped", "work_J_per_m2": 7.69}], "relaxed_slab_r2SCAN": {"slab_gap_eV": 0.0, "work_function_eV": {"upper_face": 5.21, "lower_face": 4.78}, "moment_muB_per_cell": 1.98, "outermost_atoms_of_the_upper_face": [{"element": "Si", "depth_ang": 0.0, "moved_outwards_ang": -0.01, "moved_sideways_ang": 0.0, "neighbours_ang": "3 C at 1.880", "bader_charge_e": 2.06, "moment_muB": 0.27}, {"element": "C", "depth_ang": 0.61, "moved_outwards_ang": 0.01, "moved_sideways_ang": 0.0, "neighbours_ang": "3 Si at 1.880, 1 Si at 1.895", "bader_charge_e": -2.74, "moment_muB": 0.09}], "outermost_atoms_of_the_lower_face": [{"element": "C", "depth_ang": 0.0, "moved_outwards_ang": -0.16, "moved_sideways_ang": 0.0, "neighbours_ang": "3 Si at 1.826", "bader_charge_e": -2.21, "moment_muB": 0.43}, {"element": "Si", "depth_ang": 0.42, "moved_outwards_ang": 0.04, "moved_sideways_ang": 0.0, "neighbours_ang": "3 C at 1.826, 1 C at 1.943", "bader_charge_e": 2.8, "moment_muB": -0.05}, {"element": "C", "depth_ang": 2.37, "moved_outwards_ang": -0.01, "moved_sideways_ang": 0.0, "neighbours_ang": "3 Si at 1.878, 1 Si at 1.943", "bader_charge_e": -2.68, "moment_muB": 0.1}], "structure": {"cell_ang": [[3.077, 0.0, 0.0], [1.539, 2.665, 0.0], [0.0, 0.0, 40.8]], "atoms_ang": ["C 0.000 0.000 6.410", "Si -1.539 -0.888 6.833", "C -1.539 -0.888 8.776", "Si -1.539 0.888 9.385", "C -1.539 0.888 11.278", "Si 0.000 0.000 11.907", "C 0.000 0.000 13.802", "Si -1.539 0.888 14.426", "C -1.539 0.888 16.314", "Si -1.539 -0.888 16.940", "C -1.539 -0.888 18.827", "Si 0.000 0.000 19.459", "C 0.000 0.000 21.352", "Si -1.539 -0.888 21.977", "C -1.539 -0.888 23.864", "Si -1.539 0.888 24.491", "C -1.539 0.888 26.378", "Si 0.000 0.000 27.009", "C 0.000 0.000 28.903", "Si -1.539 0.888 29.528", "C -1.539 0.888 31.417", "Si -1.539 -0.888 32.042", "C -1.539 -0.888 33.937", "Si 0.000 0.000 34.551"]}}, "run_times": ["r²SCAN relaxation of the crystal, in VASP (12 atoms): 296 s on 32 vCPUs (Intel Xeon).", "a search of cuts and their faces on the learned potential PET-MAD (24 atoms): 510 s on 16 vCPUs (AMD EPYC).", "r²SCAN relaxation of a slab, in VASP, 8 runs (24 atoms): 670 to 1,851 s each on 16 vCPUs (AMD EPYC, Intel Xeon).", "r²SCAN relaxation of a slab, from a shake, in VASP (24 atoms): 4,521 s on 16 vCPUs (AMD EPYC).", "r²SCAN single point of a slab, in VASP, 8 runs (24 atoms): 257 to 2,871 s each on 16 vCPUs (AMD EPYC).", "r²SCAN single point of the closed cell, in VASP, 2 runs (24 atoms): 38 to 102 s each on 16 vCPUs (AMD EPYC).", "r²SCAN single point of a partly opened cut, in VASP, 11 runs (24 atoms): 88 to 493 s each on 16 vCPUs (AMD EPYC, Intel Xeon).", "PBEsol relaxation of the crystal, in VASP (12 atoms): 91 s on 32 vCPUs (AMD EPYC).", "PBEsol single point of the closed cell, in VASP (24 atoms): 49 s on 16 vCPUs (AMD EPYC).", "PBEsol single point of a slab, in VASP, 3 runs (24 atoms): 474 to 638 s each on 16 vCPUs (AMD EPYC, Intel Xeon).", "PBEsol single point of a partly opened cut, in VASP (24 atoms): 50 s on 16 vCPUs (AMD EPYC).", "r²SCAN+rVV10 single point of the closed cell, in VASP (24 atoms): 97 s on 16 vCPUs (AMD EPYC).", "r²SCAN+rVV10 single point of a slab, in VASP, 4 runs (24 atoms): 1,321 to 3,138 s each on 16 vCPUs (AMD EPYC, Intel Xeon).", "r²SCAN+rVV10 single point of a partly opened cut, in VASP (24 atoms): 157 s on 16 vCPUs (AMD EPYC).", "HSE06 single point of the closed cell, in VASP (24 atoms): 357 s on 32 vCPUs (AMD EPYC).", "HSE06 single point of a slab, in VASP (24 atoms): 2,360 s on 32 vCPUs (AMD EPYC).", "a search of faces in a wider cell on the learned potential PET-MAD, 4 runs (48 to 96 atoms): 1,971 to 10,514 s each on 16 vCPUs (AMD EPYC, Intel Xeon).", "r²SCAN relaxation of a slab, in VASP, 8 runs (48 to 96 atoms): 709 to 8,048 s each on 32 vCPUs (AMD EPYC, Intel Xeon).", "r²SCAN trial of moments, in VASP (96 atoms): 9,188 s on 32 vCPUs (Intel Xeon).", "r²SCAN phonons and stiffness of the unstrained crystal, in VASP (36 atoms): 3,722 s on 32 vCPUs (AMD EPYC)."]}